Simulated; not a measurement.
{"property": "segregation of a dopant, solute or vacancy to a planar fault", "host": "SiC", "host_structure": "4H", "fault": "triple Shockley stacking fault (5,3) on (0 0 0 1)", "guest": "Ge on a site of Si, neutral", "series": ["Guests on sites of Si at the triple Shockley stacking fault (5,3) on (0 0 0 1) in 4H-SiC"], "definition": "A segregation energy is that of the cell with the guest at a site, less that with it at the reference, 14.2 Å from the fault's middle. A negative one means that the fault binds the guest. The fault's numbers are Zhdanov's, counted towards the Si face. The record is for this charge alone, which needn't be the stable one. The perfect crystal has two unlike sites, and the reference is the lower, which is hexagonal. Far from the fault the cubic one lies 0.034 eV higher in r²SCAN, and that much of such a site's energy isn't the fault's doing.", "method": "r²SCAN in VASP 6.6.1, with plane waves and PAW, in a fixed periodic cell of 288 sites, in which the faults lie 30 Å apart and the guest 10.7 Å from its images. The learned potential PET-MAD, which knows no charge, relaxed 24 starts, with the guest or its neighbours pushed off each site. r²SCAN relaxed every atom, from each ideal site, shaken and without symmetry. It took the PAW files C, Si and Ge_d, and our own optimiser moved the atoms. Any Bader charges are critic2's, on VASP's grid, and any moments are within the PAW spheres. The plane waves had a cutoff of 500 eV, with Gaussian smearing of 0.01 eV, and energies are taken to zero width. The k-mesh was 2×2×1, shifted off Γ. Each final structure was run with and without spin, unless it had closed shells and a gap of over 0.4 eV, and the lower state kept. HSE06 and PBEsol repeated the main sites as single points on r²SCAN's structures, at 500 and 500 eV. The structures were scaled by 1.001 for PBEsol, which brings the pure host to that functional's own volume. HSE06 began from r²SCAN's spin, at the one k-point (¼, ¼, ¼) and with a coarser grid for the orbitals, and its energies add r²SCAN's change from those to its own mesh and grid. There is no spin–orbit coupling, and no vibration or temperature. Neighbours are listed out to 2.30 Å, or to 1.22 times the nearest one's distance if that is more. The clean fault's and the perfect crystal's values are from smaller cells, with their own meshes and cutoffs.", "known_errors": "No segregation energy has been checked against a measurement. Wider or longer cells moved ten guests' energies by 0.003 eV (3%) on average, and at most by 0.019. A search with about three times the starts, and harder shakes, changed one of 32 cases drawn at random by over 0.01 eV: an interstitial H, by 0.08. None of those guests had a lone pair. Any checks and tests that are quoted were made in another program, our DFT code, on like cells. On 33 cases in semiconductors, the two programs' segregation energies differed on average by 0.005 eV (2%) in r²SCAN and 0.004 (2%) in HSE06, and at most by 0.04 of 1.5 eV.", "segregation_energy_on_the_site_nearest_the_fault's_middle_eV": {"r2SCAN": 0.021, "HSE06": 0.02, "PBEsol": 0.019}, "agreement": "The methods agree on the sign. They span 0.002, or 10% of their mean size.", "lowest_site_near_the_fault": {"height_ang": 1.57, "segregation_energy_eV": {"r2SCAN": 0.0, "HSE06": 0.0, "PBEsol": -0.001}}, "sites": [{"height_ang": -0.95, "segregation_energy_eV": {"r2SCAN": 0.021, "HSE06": 0.02, "PBEsol": 0.019}, "r2SCAN": {"without_the_guest": {"stacking": "cubic", "neighbours_ang": "4 C at 1.884"}, "neighbours_ang": "4 C at 1.954", "move_off_the_site_ang": 0.0, "bader_charge_e": 1.5, "gap_on_a_mesh_that_misses_the_band_edges_eV": 2.43}}, {"height_ang": 1.57, "segregation_energy_eV": {"r2SCAN": 0.0, "HSE06": 0.0, "PBEsol": -0.001}, "r2SCAN": {"without_the_guest": {"stacking": "hexagonal", "neighbours_ang": "3 C at 1.885, 1 C at 1.893"}, "neighbours_ang": "3 C at 1.955, 1 C at 1.963", "move_off_the_site_ang": 0.0, "bader_charge_e": 1.5, "gap_on_a_mesh_that_misses_the_band_edges_eV": 2.43}}, {"height_ang": -3.46, "segregation_energy_eV": {"r2SCAN": 0.018}, "r2SCAN": {"without_the_guest": {"stacking": "cubic", "neighbours_ang": "3 C at 1.883, 1 C at 1.888"}, "neighbours_ang": "3 C at 1.953, 1 C at 1.959", "move_off_the_site_ang": 0.0, "bader_charge_e": 1.5, "gap_on_a_mesh_that_misses_the_band_edges_eV": 2.43}}, {"height_ang": 4.09, "segregation_energy_eV": {"r2SCAN": 0.031}, "r2SCAN": {"without_the_guest": {"stacking": "cubic", "neighbours_ang": "4 C at 1.884"}, "neighbours_ang": "4 C at 1.953", "move_off_the_site_ang": 0.01, "bader_charge_e": 1.5, "gap_on_a_mesh_that_misses_the_band_edges_eV": 2.42}}, {"height_ang": -13.53, "segregation_energy_eV": {"r2SCAN": 0.034}, "r2SCAN": {"without_the_guest": {"stacking": "cubic", "neighbours_ang": "4 C at 1.884"}, "neighbours_ang": "4 C at 1.953", "move_off_the_site_ang": 0.01, "bader_charge_e": 1.5, "gap_on_a_mesh_that_misses_the_band_edges_eV": 2.4}}, {"height_ang": 14.15, "role": "the reference", "stands_at_eV": 0.0, "r2SCAN": {"without_the_guest": {"stacking": "hexagonal", "neighbours_ang": "3 C at 1.885, 1 C at 1.892"}, "neighbours_ang": "3 C at 1.955, 1 C at 1.962", "move_off_the_site_ang": 0.0, "bader_charge_e": 1.5, "gap_on_a_mesh_that_misses_the_band_edges_eV": 2.41}}], "relaxation_volume_at_the_reference_from_the_cell's_pressure_r2SCAN_ang3": 3.0, "clean_fault_r2SCAN": {"energy_mJ_per_m2": -3.8, "expansion_along_the_normal_ang": -0.014, "volume_for_each_site_ang3": 10.31}, "perfect_crystal_r2SCAN": {"space_group": "P6_3mc (186)", "unstrained_cell_to_which_the_indices_refer": {"a_ang": 3.076, "b_ang": 3.076, "c_ang": 10.071, "alpha": 90.0, "beta": 90.0, "gamma": 120.0}, "bulk_modulus_at_fixed_shape_and_sites_GPa": 228, "unstrained_gap_on_its_own_denser_mesh_eV": 2.61}, "structures_r2SCAN": {"about": "The atoms are those nearest the guest, in Å from it, with z along the fault's normal.", "cell_ang": [[9.228, -5.328, 0.0], [0.0, 10.655, 0.0], [-1.538, -0.888, 30.199]], "at_a_height_of_-0.95_ang": ["Ge 0.000 0.000 0.000", "C -1.595 -0.921 -0.650", "C 0.000 1.841 -0.650", "C 1.594 -0.921 -0.651", "C 0.000 0.000 1.957", "Si 3.090 -0.003 -0.001", "Si 1.543 2.678 -0.001", "Si -1.548 -2.675 -0.001", "Si 1.548 -2.675 -0.001", "Si -3.091 -0.003 -0.001", "Si -1.543 2.678 -0.001", "Si -0.001 1.787 -2.526", "Si -1.548 -0.894 -2.526", "Si 1.547 -0.894 -2.527", "Si -1.544 0.891 2.535", "Si 0.000 -1.783 2.535", "Si 1.544 0.892 2.535"], "at_the_reference": ["Ge 0.000 0.000 0.000", "C -1.594 -0.921 -0.658", "C 1.595 -0.920 -0.658", "C 0.000 1.841 -0.658", "C 0.001 0.000 1.962", "Si 1.542 2.678 -0.003", "Si -1.548 -2.674 -0.003", "Si 1.550 -2.674 -0.003", "Si -3.090 -0.004 -0.003", "Si -1.541 2.678 -0.003", "Si 3.091 -0.004 -0.003", "Si -1.543 -0.891 2.533", "Si 1.545 -0.891 2.533", "Si 0.001 1.783 2.532", "Si -1.547 -0.894 -2.533", "Si 1.547 -0.893 -2.533", "Si 0.000 1.787 -2.533"]}, "run_times": ["r²SCAN relaxation of the perfect crystal, in VASP (8 atoms): 614 s on 16 vCPUs (AMD EPYC).", "r²SCAN relaxation of a fault, with single points of it and of the perfect crystal, in VASP (24 atoms): 585 s on 32 vCPUs (AMD EPYC).", "a search of a guest's sites and forms on the learned potential PET-MAD (288 atoms): 110 s on 16 vCPUs (Intel Xeon).", "r²SCAN runs of the wide cell without a guest, in VASP, 2 runs (288 atoms): 1,029 to 6,563 s each on 32 vCPUs (AMD EPYC, Intel Xeon).", "r²SCAN relaxation and single point of a guest at one site, in VASP, 6 runs (288 atoms): 3,147 to 4,783 s each on 32 vCPUs (AMD EPYC).", "HSE06 single points on r²SCAN's structures, in VASP, 3 runs (288 atoms): 3,103 to 3,401 s each on 32 vCPUs (AMD EPYC).", "PBEsol search for the perfect crystal's volume, in VASP (8 atoms): 41 s on 16 vCPUs (AMD EPYC).", "PBEsol single points on r²SCAN's structures, in VASP, 3 runs (288 atoms): 371 to 506 s each on 32 vCPUs (AMD EPYC)."]}